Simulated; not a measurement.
{"series": "Adsorption of water and the alcohols, ROH, on β-Si₃N₄(0001) with 6.0 Si–H and 6.0 NH per nm²", "what_changes": "the group R", "about": "These values are gathered from the members' own records, and the series may have further members that aren't given here. A pair of members is compared in the methods that have both. The methods disagree on it if two put it in opposite orders, each by more than any stated margin, and it's otherwise too close to tell if one is within that margin. Signs are counted likewise. A percentage is null where the mean size is within the margin. Agreement between methods doesn't show that they're right.", "quantities": [{"quantity": "adsorption energy, in eV", "methods_and_checks": ["Plane-wave PAW DFT, with one adsorbate in a periodic slab's cell. A learned potential proposed the poses, r²SCAN+rVV10 relaxed the best, and the other functionals took its lowest structure, which they relaxed again on metals and left as it was elsewhere, so another form may be lower in them. Each value is for the lowest structure found in which the adsorbate stays whole, counted from the clean slab and the free adsorbate, and is negative for binding. A member that reacted in every start, or in effect in its lowest structure, is missing. Reactions weren't searched for and no barrier was calculated, so a member with no remark on a lower product may be only metastable too. Members can also differ in their cell, as each one's coverage shows, and unlike surfaces in their slab's thickness and in how fully they're ended."], "members": [{"member": "H2O", "note": "0.7 per nm²; hydrogen-bonded; its class is unchecked against measurements", "r²SCAN+rVV10": -0.4, "rev-vdW-DF2": -0.36, "RPBE-D3": -0.35, "HSE06-D3": -0.38, "ωB97M-V": -0.37}, {"member": "MeOH", "note": "0.7 per nm²; hydrogen-bonded; its class is unchecked against measurements", "r²SCAN+rVV10": -0.5, "rev-vdW-DF2": -0.47, "RPBE-D3": -0.47, "HSE06-D3": -0.5, "ωB97M-V": -0.49}, {"member": "EtOH", "note": "0.7 per nm²; hydrogen-bonded; its class is unchecked against measurements", "r²SCAN+rVV10": -0.54, "rev-vdW-DF2": -0.49, "RPBE-D3": -0.51, "HSE06-D3": -0.54, "ωB97M-V": -0.55}], "agreement": {"margin": 0.05, "all methods": {"on_each_member's_sign": {"agree": 3, "disagree": 0}, "on_each_pair's_order": {"agree": 2, "disagree": 0, "too_close_to_tell": 1}}, "rev-vdW-DF2 against r²SCAN+rVV10": {"on_each_member's_sign": {"agree": 3, "disagree": 0}, "on_each_pair's_order": {"agree": 2, "disagree": 0, "too_close_to_tell": 1}, "mean_difference": 0.04, "mean_absolute_difference_as_percent_of_the_mean_size": 8.3, "mean_absolute_difference_in_changes_between_members_as_percent_of_their_mean_size": 14.3}, "RPBE-D3 against r²SCAN+rVV10": {"on_each_member's_sign": {"agree": 3, "disagree": 0}, "on_each_pair's_order": {"agree": 2, "disagree": 0, "too_close_to_tell": 1}, "mean_difference": 0.0367, "mean_absolute_difference_as_percent_of_the_mean_size": 7.6, "mean_absolute_difference_in_changes_between_members_as_percent_of_their_mean_size": 14.3}, "HSE06-D3 against r²SCAN+rVV10": {"on_each_member's_sign": {"agree": 3, "disagree": 0}, "on_each_pair's_order": {"agree": 2, "disagree": 0, "too_close_to_tell": 1}, "mean_difference": 0.00667, "mean_absolute_difference_as_percent_of_the_mean_size": 1.4, "mean_absolute_difference_in_changes_between_members_as_percent_of_their_mean_size": 14.3}, "ωB97M-V against r²SCAN+rVV10": {"on_each_member's_sign": {"agree": 3, "disagree": 0}, "on_each_pair's_order": {"agree": 2, "disagree": 0, "too_close_to_tell": 1}, "mean_difference": 0.01, "mean_absolute_difference_as_percent_of_the_mean_size": 3.5, "mean_absolute_difference_in_changes_between_members_as_percent_of_their_mean_size": 28.6}}}]}